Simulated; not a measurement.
{"formula": "Y3CS2", "space_group": "C2/m", "property": "Bader charges", "method": {"name": "r²SCAN, with Bader's analysis of the density", "program": "our DFT code", "known_error": "In our tests on over 100 crystals, our DFT code's and VASP's mean charges of an element differed by 0.01 e in the median, and by about 0.3 e at most, in perchlorates, where our DFT code's match a calculation with all the electrons."}, "notes": ["Sites are numbered by element in the order of the structure's list, and are given only where an element's atoms differ by 0.05 e or more.", "A Bader charge is not an oxidation state: in a salt it's usually smaller, and in an alloy it also counts how the atoms share the space.", "Our own script averages the atoms' charges, and gives any maximum of the density on a bond between two like atoms of a non-metal or metalloid to those atoms.", "Electrons between the atoms, as in an electride, count as an atom's unless the density has a maximum there."], "structure": {"cell": {"a": 6.572, "b": 11.367, "c": 6.708, "beta": 109.09}, "sites": [["Y", "4i", 0.2839, 0, 0.7802], ["Y", "8j", 0.2472, 0.3212, 0.7785], ["C", "4g", 0, 0.3326, 0], ["S", "2a", 0, 0, 0], ["S", "2d", 0, 0.5, 0.5], ["S", "4h", 0, 0.1608, 0.5]], "relaxed_in": "r²SCAN", "starting_structure": "a guess, made by putting other elements into another crystal's structure, and relaxing or resizing it with learned potentials"}, "values": {"mean_charges_e": {"Y": 1.82, "C": -2.35, "S": -1.55}, "charges_of_unlike_sites_e": {"S1": -1.59, "S2": -1.54, "S3": -1.54}, "mean_basin_volumes_Å3": {"Y": 14.6, "C": 21.4, "S": 26.6}}, "ground_state": {"method": "r²SCAN", "program": "our DFT code", "energy_above_hull_meV_per_atom": 0, "magnetic_order": "none"}, "run_times": {"this_property": ["Our DFT code, r²SCAN single point with Bader charges (12 atoms, 448 k-points): 13 s on 16 vCPUs (AMD EPYC)."]}}